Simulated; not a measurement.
{"series": "CuAl (space group C2/m) with any excess held in solution", "what_changes": "the composition", "about": "These values are gathered from the members' own records, and the series may have further members that aren't given here. A pair of members is compared in the methods that have both. The methods disagree on it if two put it in opposite orders, each by more than any stated margin, and it's otherwise too close to tell if one is within that margin. Signs are counted likewise. A percentage is null where the mean size is within the margin. Agreement between methods doesn't show that they're right.", "quantities": [{"quantity": "the activation energy for carrying Al through the bulk, in the direction where it's least, in eV", "methods_and_checks": ["Plane-wave DFT, on the structures of each member's meta-GGA, which began from a learned potential's search. PBEsol and RPBE are single points. An activation energy is the slope of the net transport's Arrhenius plot at 300 °C, with dilute defects in equilibrium, and includes their formation. In a compound a tracer's can be lower. This method missed its lab check. The main method differed from the measured values of 12 energies of vacancies' formation and migration by 12% on average; 5 elements' activation energies of self-diffusion by 3% on average; 5 elements' diffusion coefficients at high temperatures by a factor of 6.9 on average (all too low); 7 tracers' activation energies in compounds by 27% on average (5 too high); and 4 tracers' diffusion coefficients in compounds by a factor of 110 on average (all too low). Those are in Al, Co, Cu, Mo, MoSi2, Ni2Si, Ni3Al, NiAl, TiAl and W, and we found no firm value for Ru, Rh or Ir. Only the compounds' tracers were outside our limits. Compounds were taken as exactly stoichiometric, though a slight excess of one element can move their energies by more than these misses."], "members": [{"member": "0.2 at.% more Cu", "note": "It leaves out the divacancy, which could be faster.", "r²SCAN": 1.56, "PBEsol": 1.53, "RPBE": 1.35}, {"member": "stoichiometric", "note": "It leaves out the divacancy, which could be faster.", "r²SCAN": 1.8, "PBEsol": 1.76, "RPBE": 1.51}, {"member": "0.2 at.% more Al", "note": "It leaves out the divacancy, which could be faster.", "r²SCAN": 1.57, "PBEsol": 1.5, "RPBE": 1.3}], "agreement": {"margin": 0.05, "all methods": {"on_each_member's_sign": {"agree": 3, "disagree": 0}, "on_each_pair's_order": {"agree": 2, "disagree": 0, "too_close_to_tell": 1}}, "PBEsol against r²SCAN": {"on_each_member's_sign": {"agree": 3, "disagree": 0}, "on_each_pair's_order": {"agree": 2, "disagree": 0, "too_close_to_tell": 1}, "mean_difference": -0.0467, "mean_absolute_difference_as_percent_of_the_mean_size": 2.8, "mean_absolute_difference_in_changes_between_members_as_percent_of_their_mean_size": 16.7}, "RPBE against r²SCAN": {"on_each_member's_sign": {"agree": 3, "disagree": 0}, "on_each_pair's_order": {"agree": 2, "disagree": 0, "too_close_to_tell": 1}, "mean_difference": -0.257, "mean_absolute_difference_as_percent_of_the_mean_size": 15.6, "mean_absolute_difference_in_changes_between_members_as_percent_of_their_mean_size": 33.3}}}, {"quantity": "the activation energy for carrying Cu through the bulk, in the direction where it's least, in eV", "methods_and_checks": ["Plane-wave DFT, on the structures of each member's meta-GGA, which began from a learned potential's search. PBEsol and RPBE are single points. An activation energy is the slope of the net transport's Arrhenius plot at 300 °C, with dilute defects in equilibrium, and includes their formation. In a compound a tracer's can be lower. This method missed its lab check. The main method differed from the measured values of 12 energies of vacancies' formation and migration by 12% on average; 5 elements' activation energies of self-diffusion by 3% on average; 5 elements' diffusion coefficients at high temperatures by a factor of 6.9 on average (all too low); 7 tracers' activation energies in compounds by 27% on average (5 too high); and 4 tracers' diffusion coefficients in compounds by a factor of 110 on average (all too low). Those are in Al, Co, Cu, Mo, MoSi2, Ni2Si, Ni3Al, NiAl, TiAl and W, and we found no firm value for Ru, Rh or Ir. Only the compounds' tracers were outside our limits. Compounds were taken as exactly stoichiometric, though a slight excess of one element can move their energies by more than these misses."], "members": [{"member": "0.2 at.% more Cu", "note": "It leaves out the divacancy, which could be faster.", "r²SCAN": 1.71, "PBEsol": 1.8, "RPBE": 1.56}, {"member": "stoichiometric", "note": "It leaves out the divacancy, which could be faster.", "r²SCAN": 1.85, "PBEsol": 1.67, "RPBE": 1.43}, {"member": "0.2 at.% more Al", "note": "It leaves out the divacancy, which could be faster.", "r²SCAN": 1.59, "PBEsol": 1.38, "RPBE": 1.18}], "agreement": {"margin": 0.05, "all methods": {"on_each_member's_sign": {"agree": 3, "disagree": 0}, "on_each_pair's_order": {"agree": 2, "disagree": 1}}, "PBEsol against r²SCAN": {"on_each_member's_sign": {"agree": 3, "disagree": 0}, "on_each_pair's_order": {"agree": 2, "disagree": 1}, "mean_difference": -0.1, "mean_absolute_difference_as_percent_of_the_mean_size": 9.3, "mean_absolute_difference_in_changes_between_members_as_percent_of_their_mean_size": 115.4}, "RPBE against r²SCAN": {"on_each_member's_sign": {"agree": 3, "disagree": 0}, "on_each_pair's_order": {"agree": 2, "disagree": 1}, "mean_difference": -0.327, "mean_absolute_difference_as_percent_of_the_mean_size": 19.0, "mean_absolute_difference_in_changes_between_members_as_percent_of_their_mean_size": 103.8}}}, {"quantity": "the activation energy for carrying whole formula units through the bulk, in the direction where it's least, in eV", "methods_and_checks": ["Plane-wave DFT, on the structures of each member's meta-GGA, which began from a learned potential's search. PBEsol and RPBE are single points. An activation energy is the slope of the net transport's Arrhenius plot at 300 °C, with dilute defects in equilibrium, and includes their formation. In a compound a tracer's can be lower. This method missed its lab check. The main method differed from the measured values of 12 energies of vacancies' formation and migration by 12% on average; 5 elements' activation energies of self-diffusion by 3% on average; 5 elements' diffusion coefficients at high temperatures by a factor of 6.9 on average (all too low); 7 tracers' activation energies in compounds by 27% on average (5 too high); and 4 tracers' diffusion coefficients in compounds by a factor of 110 on average (all too low). Those are in Al, Co, Cu, Mo, MoSi2, Ni2Si, Ni3Al, NiAl, TiAl and W, and we found no firm value for Ru, Rh or Ir. Only the compounds' tracers were outside our limits. Compounds were taken as exactly stoichiometric, though a slight excess of one element can move their energies by more than these misses."], "members": [{"member": "0.2 at.% more Cu", "note": "It leaves out the divacancy, which could be faster.", "r²SCAN": 1.69, "PBEsol": 1.76, "RPBE": 1.49}, {"member": "stoichiometric", "note": "It leaves out the divacancy, which could be faster.", "r²SCAN": 1.89, "PBEsol": 1.74, "RPBE": 1.5}, {"member": "0.2 at.% more Al", "note": "It leaves out the divacancy, which could be faster.", "r²SCAN": 1.62, "PBEsol": 1.47, "RPBE": 1.27}], "agreement": {"margin": 0.05, "all methods": {"on_each_member's_sign": {"agree": 3, "disagree": 0}, "on_each_pair's_order": {"agree": 2, "disagree": 0, "too_close_to_tell": 1}}, "PBEsol against r²SCAN": {"on_each_member's_sign": {"agree": 3, "disagree": 0}, "on_each_pair's_order": {"agree": 2, "disagree": 0, "too_close_to_tell": 1}, "mean_difference": -0.0767, "mean_absolute_difference_as_percent_of_the_mean_size": 7.1, "mean_absolute_difference_in_changes_between_members_as_percent_of_their_mean_size": 81.5}, "RPBE against r²SCAN": {"on_each_member's_sign": {"agree": 3, "disagree": 0}, "on_each_pair's_order": {"agree": 2, "disagree": 0, "too_close_to_tell": 1}, "mean_difference": -0.313, "mean_absolute_difference_as_percent_of_the_mean_size": 18.1, "mean_absolute_difference_in_changes_between_members_as_percent_of_their_mean_size": 70.4}}}]}